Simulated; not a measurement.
{"series": "Adsorption of tBuCOOH on TiN(111)", "what_changes": "how the surface is ended", "about": "These values are gathered from the members' own records, and the series may have further members that aren't given here. A pair of members is compared in the methods that have both. The methods disagree on it if two put it in opposite orders, each by more than any stated margin, and it's otherwise too close to tell if one is within that margin. Signs are counted likewise. A percentage is null where the mean size is within the margin. Agreement between methods doesn't show that they're right.", "quantities": [{"quantity": "adsorption energy, in eV", "methods_and_checks": ["Plane-wave PAW DFT, with one adsorbate in a periodic slab's cell. A learned potential proposed the poses, r²SCAN+rVV10 relaxed the best, and the other functionals took its lowest structure, which they relaxed again on metals and left as it was elsewhere, so another form may be lower in them. Each value is for the lowest structure found in which the adsorbate stays whole, counted from the clean slab and the free adsorbate, and is negative for binding. A member that reacted in every start, or in effect in its lowest structure, is missing. Reactions weren't searched for and no barrier was calculated, so a member with no remark on a lower product may be only metastable too. Members can also differ in their cell, as each one's coverage shows, and unlike surfaces in their slab's thickness and in how fully they're ended."], "members": [{"member": "TiN(111), with a full layer of NH in the places of the next N", "note": "1.1 per nm²; hydrogen-bonded; its class is unchecked against measurements", "r²SCAN+rVV10": -0.67, "rev-vdW-DF2": -0.56, "vdW-DF2": -0.48}, {"member": "TiN(111), with a full layer of O in the places of the next N", "note": "1.1 per nm²; O bonded to the surface's Ti at 1.98 Å, hydrogen-bonded, with 3 Ti–N bonds of the slab opened; the search also met a lower product of a reaction, at -1.41 eV in r²SCAN+rVV10; its class is unchecked against measurements", "r²SCAN+rVV10": -0.95, "rev-vdW-DF2": -0.8, "vdW-DF2": -1.33}, {"member": "TiN(111), with a full layer of O in the places of the next N, and H on one O in three", "note": "1.1 per nm²; hydrogen-bonded; its class is unchecked against measurements", "r²SCAN+rVV10": -1.14, "rev-vdW-DF2": -1.03, "vdW-DF2": -0.93}], "agreement": {"margin": 0.05, "all methods": {"on_each_member's_sign": {"agree": 3, "disagree": 0}, "on_each_pair's_order": {"agree": 2, "disagree": 1}}, "rev-vdW-DF2 against r²SCAN+rVV10": {"on_each_member's_sign": {"agree": 3, "disagree": 0}, "on_each_pair's_order": {"agree": 3, "disagree": 0}, "mean_difference": 0.123, "mean_absolute_difference_as_percent_of_the_mean_size": 13.4, "mean_absolute_difference_in_changes_between_members_as_percent_of_their_mean_size": 8.5}, "vdW-DF2 against r²SCAN+rVV10": {"on_each_member's_sign": {"agree": 3, "disagree": 0}, "on_each_pair's_order": {"agree": 2, "disagree": 1}, "mean_difference": 0.00667, "mean_absolute_difference_as_percent_of_the_mean_size": 28.3, "mean_absolute_difference_in_changes_between_members_as_percent_of_their_mean_size": 125.5}}}]}